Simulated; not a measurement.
{"series": "Single impacts of Ar at 25 eV on α-cristobalite SiO₂(101), along the normal, aimed at a point 0.1 Å from the highest atom of the first element in the host's formula", "what_changes": "the surface's ending or coverage, and with it the atoms at the aim", "about": "These values are gathered from the members' own records, and the series may have further members that aren't given here. A pair of members is compared in the methods that have both. The methods disagree on it if two put it in opposite orders, each by more than any stated margin, and it's otherwise too close to tell if one is within that margin. Signs are counted likewise. A percentage is null where the mean size is within the margin. Agreement between methods doesn't show that they're right.", "quantities": [{"quantity": "the share of its energy that the projectile takes away, in %", "methods_and_checks": ["Each value is from one trajectory of a neutral atom into a slab at rest, by Born–Oppenheimer dynamics in VASP in the functional that is named. It hasn't been checked against measurements. The periodic cells are small, which can change what leaves and the damage. Such cells were tested against much larger ones with Ar, on a learned potential. Where either cell lost an atom off its top, both lost as many in about 70%. The counts of broken bonds differed by 28% of their mean. Bonds are judged by distance."], "members": [{"member": "α-cristobalite SiO₂(101) with 2.4 OSiMe₃ and 2.4 OH per nm²", "note": "In r²SCAN: The Ar is reflected, and keeps 1.53 eV (6.1% of its energy). Knocked off the top: CH₃. Once relaxed, atoms of the slab that have moved by over 1 Å: 2 C and 14 H (the deepest began 2.0 Å beneath the host's top), of which 4 took a like atom's place (4 with no change of bonds, as when a group turns). The furthest move is 3.15 Å. Bonds between its remaining atoms that are broken: none. New ones: none. Its own record lists a doubt.", "r²SCAN": 6.1}, {"member": "α-cristobalite SiO₂(101) with 4.9 Cl per nm²", "note": "In r²SCAN: The Ar is reflected, and keeps 0.60 eV (2.4% of its energy). Nothing else leaves within 382 fs. Once relaxed, atoms of the slab that have moved by over 1 Å: 1 Si, 1 Cl and 1 O (the deepest began 1.1 Å beneath the host's top). The furthest move is 4.21 Å. Bonds between its remaining atoms that are broken: 1 Si–Cl. New ones: 1 Si–O and 1 Si–Cl (1.86 to 2.20 Å).", "r²SCAN": 2.4}, {"member": "α-cristobalite SiO₂(101) with 4.9 F per nm²", "note": "In r²SCAN: The Ar is reflected, and keeps 1.83 eV (7.3% of its energy). Nothing else leaves within 276 fs. Once relaxed, atoms of the slab that have moved by over 1 Å: 1 Si and 1 F (the deepest began 0.1 Å beneath the host's top). The furthest move is 6.13 Å. Bonds between its remaining atoms that are broken: 1 Si–F. New ones: 1 Si–F and 1 Si–O (1.70 to 1.83 Å).", "r²SCAN": 7.3, "PBEsol": 7.5, "RPBE": 8.6}, {"member": "α-cristobalite SiO₂(101) with 4.9 OCH₃ per nm²", "note": "In r²SCAN: The Ar is reflected, and keeps 1.93 eV (7.7% of its energy). Nothing else leaves within 318 fs. Once relaxed, atoms of the slab that have moved by over 1 Å: 4 C and 19 H (the deepest began 0.5 Å above the host's top), of which 7 took a like atom's place (7 with no change of bonds, as when a group turns). The furthest move is 3.13 Å. Bonds between its remaining atoms that are broken: none. New ones: none. Its own record lists a doubt.", "r²SCAN": 7.7}, {"member": "α-cristobalite SiO₂(101) with 4.9 Si–H per nm²", "note": "In r²SCAN: The Ar is reflected, and keeps 1.22 eV (4.9% of its energy). Nothing else leaves within 347 fs. No bond is left broken or new. Its own record lists a doubt.", "r²SCAN": 4.9}, {"member": "α-cristobalite SiO₂(101) with 4.9 single silanols per nm²", "note": "In r²SCAN: The Ar is reflected, and keeps 2.25 eV (9.0% of its energy). Nothing else leaves within 315 fs. No bond is left broken or new. Its own record lists a doubt.", "r²SCAN": 9.0}, {"member": "α-cristobalite SiO₂(101) with 4.9 single silanols per nm², after adding 2.5 HCl per nm²", "note": "In r²SCAN: The Ar is reflected, and keeps 1.80 eV (7.2% of its energy). Nothing else leaves within 536 fs. Once relaxed, atoms of the slab that have moved by over 1 Å: 1 Cl, 1 O and 6 H (the deepest began 0.1 Å beneath the host's top). The furthest move is 2.89 Å. Bonds between its remaining atoms that are broken: none. New ones: none. Its own record lists a doubt.", "r²SCAN": 7.2}, {"member": "α-cristobalite SiO₂(101) with 4.9 single silanols per nm², after adding 2.5 HF per nm²", "note": "In r²SCAN: The Ar is reflected, and keeps 1.62 eV (6.5% of its energy). Nothing else leaves within 573 fs. Once relaxed, atoms of the slab that have moved by over 1 Å: 2 Si, 3 O, 1 F and 5 H (the deepest began 2.1 Å beneath the host's top). The furthest move is 5.75 Å. Bonds between its remaining atoms that are broken: 3 O–H, 1 Si–O and 1 Si–F. New ones: 3 O–H, 2 Si–O and 1 Si–F (0.98 to 1.66 Å). Its own record lists a doubt.", "r²SCAN": 6.5}, {"member": "α-cristobalite SiO₂(101) with 4.9 single silanols per nm², after adding 4.9 HCl per nm²", "note": "In r²SCAN: The Ar is reflected, and keeps 0.46 eV (1.8% of its energy). Knocked off the top: HCl (loose before the impact) and HCl (loose before the impact). Once relaxed, atoms of the slab that have moved by over 1 Å: 2 Cl and 3 H (the deepest began 0.3 Å above the host's top), of which 1 took a like atom's place (1 with no change of bonds, as when a group turns). The furthest move is 1.99 Å. Bonds between its remaining atoms that are broken: 1 Cl–H. New ones: 1 Cl–H (1.32 Å). Its own record lists a doubt.", "r²SCAN": 1.8}]}, {"quantity": "the projectile's greatest depth beneath the top layer of Si atoms, in Å", "methods_and_checks": ["Each value is from one trajectory of a neutral atom into a slab at rest, by Born–Oppenheimer dynamics in VASP in the functional that is named. It hasn't been checked against measurements. That layer's height is the one above which the slab at rest has about one such atom per 30 Å²."], "members": [{"member": "α-cristobalite SiO₂(101) with 2.4 OSiMe₃ and 2.4 OH per nm²", "note": "Its highest Si, which is bonded to 3 C and 1 O, lies 3.0 Å above that layer, and its highest atom of any kind 5.3 Å. Its own record lists a doubt.", "r²SCAN": -4.35}, {"member": "α-cristobalite SiO₂(101) with 4.9 Cl per nm²", "note": "Its highest Si, which is bonded to 1 Cl and 3 O, lies 0.5 Å above that layer, and its highest atom of any kind 2.4 Å.", "r²SCAN": -2.04}, {"member": "α-cristobalite SiO₂(101) with 4.9 F per nm²", "note": "Its highest Si, which is bonded to 3 O and 1 F, lies 0.5 Å above that layer, and its highest atom of any kind 1.9 Å.", "r²SCAN": -1.81, "PBEsol": -1.85, "RPBE": -1.82}, {"member": "α-cristobalite SiO₂(101) with 4.9 OCH₃ per nm²", "note": "Its highest Si, which is bonded to 4 O, lies 0.5 Å above that layer, and its highest atom of any kind 3.8 Å. Its own record lists a doubt.", "r²SCAN": -1.21}, {"member": "α-cristobalite SiO₂(101) with 4.9 Si–H per nm²", "note": "Its highest Si, which is bonded to 3 O and 1 H, lies 0.5 Å above that layer, and its highest atom of any kind 1.8 Å. Its own record lists a doubt.", "r²SCAN": -1.55}, {"member": "α-cristobalite SiO₂(101) with 4.9 single silanols per nm²", "note": "Its highest Si, which is bonded to 4 O, lies 0.3 Å above that layer, and its highest atom of any kind 1.9 Å. Its own record lists a doubt.", "r²SCAN": -1.61}, {"member": "α-cristobalite SiO₂(101) with 4.9 single silanols per nm², after adding 2.5 HCl per nm²", "note": "Its highest Si, which is bonded to 4 O, lies 0.5 Å above that layer, and its highest atom of any kind 5.1 Å. Its own record lists a doubt.", "r²SCAN": -1.68}, {"member": "α-cristobalite SiO₂(101) with 4.9 single silanols per nm², after adding 2.5 HF per nm²", "note": "Its highest Si, which is bonded to 3 O and 1 F, lies 0.4 Å above that layer, and its highest atom of any kind 2.9 Å. Its own record lists a doubt.", "r²SCAN": -1.82}, {"member": "α-cristobalite SiO₂(101) with 4.9 single silanols per nm², after adding 4.9 HCl per nm²", "note": "Its highest Si, which is bonded to 4 O, lies 0.5 Å above that layer, and its highest atom of any kind 4.3 Å. Its own record lists a doubt.", "r²SCAN": -2.13}]}, {"quantity": "the greatest kinetic energy of any of the slab's atoms, in eV", "methods_and_checks": ["Each value is from one trajectory of a neutral atom into a slab at rest, by Born–Oppenheimer dynamics in VASP in the functional that is named. It hasn't been checked against measurements."], "members": [{"member": "α-cristobalite SiO₂(101) with 2.4 OSiMe₃ and 2.4 OH per nm²", "note": "Its own record lists a doubt.", "r²SCAN": 4.5}, {"member": "α-cristobalite SiO₂(101) with 4.9 Cl per nm²", "r²SCAN": 13.36}, {"member": "α-cristobalite SiO₂(101) with 4.9 F per nm²", "r²SCAN": 11.95, "PBEsol": 12.33, "RPBE": 11.97}, {"member": "α-cristobalite SiO₂(101) with 4.9 OCH₃ per nm²", "note": "Its own record lists a doubt.", "r²SCAN": 6.69}, {"member": "α-cristobalite SiO₂(101) with 4.9 Si–H per nm²", "note": "Its own record lists a doubt.", "r²SCAN": 8.08}, {"member": "α-cristobalite SiO₂(101) with 4.9 single silanols per nm²", "note": "Its own record lists a doubt.", "r²SCAN": 9.69}, {"member": "α-cristobalite SiO₂(101) with 4.9 single silanols per nm², after adding 2.5 HCl per nm²", "note": "Its own record lists a doubt.", "r²SCAN": 9.93}, {"member": "α-cristobalite SiO₂(101) with 4.9 single silanols per nm², after adding 2.5 HF per nm²", "note": "Its own record lists a doubt.", "r²SCAN": 11.7}, {"member": "α-cristobalite SiO₂(101) with 4.9 single silanols per nm², after adding 4.9 HCl per nm²", "note": "Its own record lists a doubt.", "r²SCAN": 7.83}]}, {"quantity": "the potential energy at the step with the greatest force on the projectile, in eV", "methods_and_checks": ["Single points in VASP on structures from one r²SCAN trajectory for each member, counted from the slab at rest and the projectile far away. All the methods share those structures, and what an impact leaves is partly chance, so their agreement doesn't make a jump between members a trend. No such energy has been checked against a measurement."], "members": [{"member": "α-cristobalite SiO₂(101) with 2.4 OSiMe₃ and 2.4 OH per nm²", "note": "Its own record lists a doubt.", "r²SCAN": 13.3, "r²SCAN+rVV10": 13.14, "PBEsol": 12.57, "RPBE": 13.83, "HSE06": 13.35}, {"member": "α-cristobalite SiO₂(101) with 4.9 Cl per nm²", "r²SCAN": 10.7, "r²SCAN+rVV10": 10.61, "PBEsol": 10.03, "RPBE": 10.78}, {"member": "α-cristobalite SiO₂(101) with 4.9 F per nm²", "r²SCAN": 7.91, "r²SCAN+rVV10": 7.82, "PBEsol": 7.54, "RPBE": 8.24}, {"member": "α-cristobalite SiO₂(101) with 4.9 OCH₃ per nm²", "note": "Its own record lists a doubt.", "r²SCAN": 6.96, "r²SCAN+rVV10": 6.81, "PBEsol": 6.54, "RPBE": 7.43}, {"member": "α-cristobalite SiO₂(101) with 4.9 Si–H per nm²", "note": "Its own record lists a doubt.", "r²SCAN": 13.55, "r²SCAN+rVV10": 13.39, "PBEsol": 12.97, "RPBE": 14.2, "HSE06": 13.61}, {"member": "α-cristobalite SiO₂(101) with 4.9 single silanols per nm²", "note": "Its own record lists a doubt.", "r²SCAN": 6.62, "r²SCAN+rVV10": 6.53, "PBEsol": 6.25, "RPBE": 6.92}, {"member": "α-cristobalite SiO₂(101) with 4.9 single silanols per nm², after adding 2.5 HCl per nm²", "note": "Its own record lists a doubt.", "r²SCAN": 7.08, "r²SCAN+rVV10": 6.96, "PBEsol": 6.7, "RPBE": 7.48, "HSE06": 7.07}, {"member": "α-cristobalite SiO₂(101) with 4.9 single silanols per nm², after adding 2.5 HF per nm²", "note": "Its own record lists a doubt.", "r²SCAN": 8.17, "r²SCAN+rVV10": 8.08, "PBEsol": 7.82, "RPBE": 8.54, "HSE06": 8.13}, {"member": "α-cristobalite SiO₂(101) with 4.9 single silanols per nm², after adding 4.9 HCl per nm²", "note": "Its own record lists a doubt.", "r²SCAN": 5.75, "r²SCAN+rVV10": 5.67, "PBEsol": 5.3, "RPBE": 5.84}], "agreement": {"margin": 0.2, "all methods": {"on_each_member's_sign": {"agree": 9, "disagree": 0}, "on_each_pair's_order": {"agree": 35, "disagree": 0, "too_close_to_tell": 1}}, "r²SCAN+rVV10 against r²SCAN": {"on_each_member's_sign": {"agree": 9, "disagree": 0}, "on_each_pair's_order": {"agree": 35, "disagree": 0, "too_close_to_tell": 1}, "mean_difference": -0.114, "mean_absolute_difference_as_percent_of_the_mean_size": 1.3, "mean_absolute_difference_in_changes_between_members_as_percent_of_their_mean_size": 1.1}, "PBEsol against r²SCAN": {"on_each_member's_sign": {"agree": 9, "disagree": 0}, "on_each_pair's_order": {"agree": 35, "disagree": 0, "too_close_to_tell": 1}, "mean_difference": -0.48, "mean_absolute_difference_as_percent_of_the_mean_size": 5.4, "mean_absolute_difference_in_changes_between_members_as_percent_of_their_mean_size": 4.9}, "RPBE against r²SCAN": {"on_each_member's_sign": {"agree": 9, "disagree": 0}, "on_each_pair's_order": {"agree": 35, "disagree": 0, "too_close_to_tell": 1}, "mean_difference": 0.358, "mean_absolute_difference_as_percent_of_the_mean_size": 4.0, "mean_absolute_difference_in_changes_between_members_as_percent_of_their_mean_size": 6.7}, "HSE06 against r²SCAN": {"on_each_member's_sign": {"agree": 4, "disagree": 0}, "on_each_pair's_order": {"agree": 6, "disagree": 0}, "mean_difference": 0.015, "mean_absolute_difference_as_percent_of_the_mean_size": 0.4, "mean_absolute_difference_in_changes_between_members_as_percent_of_their_mean_size": 1.5}}}, {"quantity": "the lasting energy of the relaxed slab and of all that left it, in eV", "methods_and_checks": ["Single points in VASP on structures from one r²SCAN trajectory for each member, counted from the slab at rest and the projectile far away. All the methods share those structures, and what an impact leaves is partly chance, so their agreement doesn't make a jump between members a trend. No such energy has been checked against a measurement. The periodic cells are small, which can change what leaves and the damage. Such cells were tested against much larger ones with Ar, on a learned potential. Where either cell lost an atom off its top, both lost as many in about 70%. The counts of broken bonds differed by 28% of their mean. Bonds are judged by distance."], "members": [{"member": "α-cristobalite SiO₂(101) with 2.4 OSiMe₃ and 2.4 OH per nm²", "note": "Its own record lists a doubt.", "r²SCAN": 4.12, "r²SCAN+rVV10": 4.31, "PBEsol": 4.39, "RPBE": 3.53}, {"member": "α-cristobalite SiO₂(101) with 4.9 Cl per nm²", "r²SCAN": 4.66, "r²SCAN+rVV10": 4.49, "PBEsol": 4.28, "RPBE": 5.28}, {"member": "α-cristobalite SiO₂(101) with 4.9 F per nm²", "r²SCAN": 4.04, "r²SCAN+rVV10": 3.91, "PBEsol": 3.67, "RPBE": 4.24}, {"member": "α-cristobalite SiO₂(101) with 4.9 OCH₃ per nm²", "note": "Its own record lists a doubt.", "r²SCAN": 0.29, "r²SCAN+rVV10": 0.29, "PBEsol": 0.29, "RPBE": 0.42}, {"member": "α-cristobalite SiO₂(101) with 4.9 Si–H per nm²", "note": "No bond is left broken or new. Its own record lists a doubt."}, {"member": "α-cristobalite SiO₂(101) with 4.9 single silanols per nm²", "note": "No bond is left broken or new. Its own record lists a doubt."}, {"member": "α-cristobalite SiO₂(101) with 4.9 single silanols per nm², after adding 2.5 HCl per nm²", "note": "Its own record lists a doubt.", "r²SCAN": 0.61, "r²SCAN+rVV10": 0.68, "PBEsol": 0.72, "RPBE": 0.33}, {"member": "α-cristobalite SiO₂(101) with 4.9 single silanols per nm², after adding 2.5 HF per nm²", "note": "Its own record lists a doubt.", "r²SCAN": 1.7, "r²SCAN+rVV10": 1.69, "PBEsol": 1.62, "RPBE": 1.92}, {"member": "α-cristobalite SiO₂(101) with 4.9 single silanols per nm², after adding 4.9 HCl per nm²", "note": "Its own record lists a doubt.", "r²SCAN": 1.02, "r²SCAN+rVV10": 1.24, "PBEsol": 1.3, "RPBE": 0.57}], "agreement": {"margin": 0.3, "all methods": {"on_each_member's_sign": {"agree": 6, "disagree": 0, "too_close_to_tell": 1}, "on_each_pair's_order": {"agree": 16, "disagree": 1, "too_close_to_tell": 4}}, "r²SCAN+rVV10 against r²SCAN": {"on_each_member's_sign": {"agree": 6, "disagree": 0, "too_close_to_tell": 1}, "on_each_pair's_order": {"agree": 19, "disagree": 0, "too_close_to_tell": 2}, "mean_difference": 0.0243, "mean_absolute_difference_as_percent_of_the_mean_size": 4.8, "mean_absolute_difference_in_changes_between_members_as_percent_of_their_mean_size": 8.2}, "PBEsol against r²SCAN": {"on_each_member's_sign": {"agree": 6, "disagree": 0, "too_close_to_tell": 1}, "on_each_pair's_order": {"agree": 19, "disagree": 0, "too_close_to_tell": 2}, "mean_difference": -0.0243, "mean_absolute_difference_as_percent_of_the_mean_size": 9.1, "mean_absolute_difference_in_changes_between_members_as_percent_of_their_mean_size": 14.9}, "RPBE against r²SCAN": {"on_each_member's_sign": {"agree": 6, "disagree": 0, "too_close_to_tell": 1}, "on_each_pair's_order": {"agree": 17, "disagree": 0, "too_close_to_tell": 4}, "mean_difference": -0.0214, "mean_absolute_difference_as_percent_of_the_mean_size": 15.1, "mean_absolute_difference_in_changes_between_members_as_percent_of_their_mean_size": 23.5}}}]}